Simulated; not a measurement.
{"formula": "Rb2NbBr6", "space_group": "I4/mmm", "property": "Bader charges", "method": {"name": "r²SCAN+rVV10, with Bader's analysis of the density", "program": "our DFT code", "known_error": "In our tests on over 100 crystals, our DFT code's and VASP's mean charges of an element differed by 0.01 e in the median, and by about 0.3 e at most, in perchlorates, where our DFT code's match a calculation with all the electrons."}, "notes": ["Sites are numbered by element in the order of the structure's list, and are given only where an element's atoms differ by 0.05 e or more.", "A Bader charge is not an oxidation state: in a salt it's usually smaller, and in an alloy it also counts how the atoms share the space.", "Our own script averages the atoms' charges, and gives any maximum of the density on a bond between two like atoms of a non-metal or metalloid to those atoms.", "The remaining notes are on the crystal's structure and ground state.", "Without a U, the gap in r²SCAN+rVV10 of a compound with moments on an open d shell can be several times too narrow.", "r²SCAN+rVV10 can choose the wrong magnetic order, or give one to a crystal that really has none."], "values": {"mean_charges_e": {"Rb": 0.87, "Nb": 1.97, "Br": -0.62}, "charges_of_unlike_sites_e": {"Br1": -0.58, "Br2": -0.64}, "mean_basin_volumes_Å3": {"Rb": 28.7, "Nb": 13.2, "Br": 36.5}}, "structure": {"cell": {"a": 7.628, "c": 9.951}, "sites": [["Rb", "4d", 0, 0.5, 0.25], ["Nb", "2a", 0, 0, 0], ["Br", "4e", 0, 0, 0.2544], ["Br", "8h", 0.2412, 0.2412, 0]], "relaxed_in": "r²SCAN+rVV10", "starting_structure": "a guess, made by putting other elements into another crystal's structure, and relaxing or resizing it with learned potentials"}, "ground_state": {"method": "r²SCAN+rVV10", "program": "our DFT code", "energy_above_hull_meV_per_atom": 0, "magnetic_order": "antiferromagnetic"}, "run_times": {"this_property": ["Our DFT code, r²SCAN+rVV10 single point with Bader charges (18 atoms, 64 k-points, spin-polarised): 35 s on 16 vCPUs (Intel Xeon)."]}}